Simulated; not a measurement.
{"formula": "K3GeF7", "space_group": "P4/mbm", "property": "orbital make-up of the electronic states", "method": {"name": "r²SCAN, with Löwdin's projections of the states", "program": "our DFT code", "known_error": "In our tests on 61 crystals, our DFT code and VASP agreed within 0.05 eV on a centre and 1 point on a share nine times in ten, but another choice of orbitals often changes a share by 10 to 60% of itself, and typically moves a centre by 0.1 eV, or by 0.3 for an early metal's d and 0.7 for a metal's p."}, "notes": ["Our DFT code projects the states on free atoms' orbitals, made orthogonal by Löwdin's method, and our own script averages over energy, so counts and shares are approximate.", "A shell's centre is the mean energy of the middle 80% of its filled states, over all its element's atoms, and its marks are the means around their 10% and 90% points. Its count includes its share of the bonds, so a formally empty shell has one too.", "What a shell has below the lowest energy that is counted, as in the 2s bands of N, O and F, is left out, so its count can be short.", "Energies are from the valence-band top, and states are counted down to −12 eV, or −17 for K 3p and Ge 4s. A shell may have gaps between its marks, so its centre is a mean and needn't be a level. Weight in a distant band can pull a mark far out, and the centre too.", "The shares of the highest filled and the lowest empty state are means over any states that are degenerate with them. Those within 0.3 eV can differ, since a flatter band nearby can outweigh that state.", "The remaining notes are on the crystal's structure and ground state.", "The gap of a halide in r²SCAN is typically 25 to 35% too narrow, by our tests."], "caution": "Some of these results are doubtful; see the notes after them.", "structure": {"cell": {"a": 7.753, "c": 5.611}, "sites": [["K", "2a", 0, 0, 0], ["K", "4h", 0.1904, 0.6904, 0.5], ["Ge", "2d", 0, 0.5, 0], ["F", "2b", 0, 0, 0.5], ["F", "4g", 0.1638, 0.6638, 0], ["F", "8k", 0.3859, 0.8859, 0.2308]], "relaxed_in": "r²SCAN", "starting_structure": "a guess, made by putting other elements into another crystal's structure, and relaxing or resizing it with learned potentials"}, "values": {"filled_shells": {"K 3p": {"electrons_per_atom": 6.0, "centre_eV": -10.46, "lower_mark_eV": -10.8, "upper_mark_eV": -10.2}, "Ge 4s": {"electrons_per_atom": 0.5, "centre_eV": -7.78, "lower_mark_eV": -7.9, "upper_mark_eV": -7.7}, "Ge 4p": {"electrons_per_atom": 0.7, "centre_eV": -5.1, "lower_mark_eV": -5.2, "upper_mark_eV": -4.5}, "F 2p": {"electrons_per_atom": 5.7, "centre_eV": -2.7, "lower_mark_eV": -5.2, "upper_mark_eV": -0.4}}, "shares_within_0.3_eV_of_the_valence_band_top_percent": {"F 2p": 97, "the rest": 3}, "shares_within_0.3_eV_of_the_conduction_band_bottom_percent": {"Ge 4s": 23, "F 2p": 15, "the rest": 63}, "shares_of_the_highest_filled_state_percent": {"F 2p": 98, "the rest": 2}, "shares_of_the_lowest_empty_state_percent": {"Ge 4s": 20, "F 2p": 12, "the rest": 68}}, "ground_state": {"method": "r²SCAN", "program": "our DFT code", "energy_above_hull_meV_per_atom": 9, "magnetic_order": "none"}, "notes_on_the_results": {"notes": ["The highest energy at which K 3p holds most of the states is −10.10 eV, and the next band begins 2.20 eV above that.", "The rest of the states lies in shells that aren't named, such as most elements' outer s, or in no orbital, as between the atoms. At the conduction-band bottom it is so large that the named shells are a poor description. Most metals' empty p shells aren't projected on, so their neighbours' counts and shares take in part of that weight."]}, "run_times": {"this_property": ["Our DFT code, r²SCAN single point with density of states (22 atoms, 80 k-points, 490-point k-mesh for the density of states): 21 s on 16 vCPUs (Intel Xeon)."]}}